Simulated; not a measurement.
{"formula": "Li2IrCl6", "space_group": "Pnnm", "property": "magnetic ground state among collinear orders", "method": {"name": "r²SCAN", "program": "The DFT code, and the DFT code for spin–orbit coupling, in r²SCAN's locally collinear form", "known_error": "On insulators without a U in our tests, it told rightly whether a magnet has a net moment or is an antiferromagnet in 124 of 135, missed measured ordered moments by 0.4 μB on average, and gave an order to 9 of 22 that really have none. Its competing phases and elements may have used any of our builds. Put on one zero, their energies agreed within 0.13 meV per atom in nine of ten, but about one magnetic run in fifty ended in another state."}, "notes": ["The moments are spins alone, and a site's is that within a sphere whose radius is about 0.4 of its atom's shortest bond. That holds only a third to three quarters of a 4d or 5d ion's spin.", "A label such as Cl2 counts that element's sites, in the structure's order.", "The values with spin–orbit coupling rest on a further run, with no atom moved and the spins started along c. All the others leave it out.", "The ground state's two gaps alone don't show whether spin–orbit coupling has inverted the bands.", "The magnetic orders were compared without spin–orbit coupling, which is strong on Ir, and can change which is lowest."], "caution": "Some of these results are doubtful; see the notes after them.", "values": {"magnetic_order": "ferromagnetic", "kind_of_order_is_decided_in_this_method": false, "net_moment_μB_per_formula_unit": 1.0, "magnetisation_T": 0.061, "site_moments_μB": {"Ir": 0.53, "Cl2": 0.06}, "with_spin_orbit": {"sizes_of_spin_moments_μB": {"Ir": 0.32}, "net_spin_moment_μB_per_formula_unit": 0.63}, "without_it_on_the_same_k_points": {"sizes_of_spin_moments_μB": {"Ir": 0.53}, "net_spin_moment_μB_per_formula_unit": 1.0}, "list_of_orders": [{"order": "parallel spins", "energy_meV_per_magnetic_atom": 0}, {"order": "spins opposed in none of the Ir–Ir pairs at 5.86 Å, none at 6.30 Å and half at 6.74 Å", "energy_meV_per_magnetic_atom": 0.2}, {"order": "spins opposed in none of the Ir–Ir pairs at 5.86 Å, all at 6.30 Å and half at 6.74 Å", "energy_meV_per_magnetic_atom": 0.4}, {"order": "spins opposed in none of the Ir–Ir pairs at 5.86 Å, none at 6.30 Å and all at 6.74 Å", "energy_meV_per_magnetic_atom": 1.0}, {"order": "spins opposed in all of the Ir–Ir pairs at 5.86 Å, all at 6.30 Å and half at 6.74 Å", "energy_meV_per_magnetic_atom": 3.0}]}, "structure": {"cell": {"a": 5.855, "b": 6.297, "c": 10.389}, "sites": [["Li", "4e", 0, 0, 0.1701], ["Ir", "2c", 0, 0.5, 0], ["Cl", "4g", 0.2306, 0.193, 0], ["Cl", "8h", 0.2212, 0.661, 0.1573]], "relaxed_in": "r²SCAN", "starting_structure": "a guess, made by putting other elements into another crystal's structure, and relaxing or resizing it with learned potentials"}, "ground_state": {"method": "r²SCAN", "program": "The DFT code, and the DFT code for spin–orbit coupling, in r²SCAN's locally collinear form", "energy_above_hull_meV_per_atom": 0}, "notes_on_the_results": {"notes": ["By their coarse meshes of k-points, the list's energies can be several meV off.", "The magnetic order is undecided, since the lowest states are too close to rank with confidence. One of them has opposed spins and no net moment, and the values are for another.", "This is the lowest state found from eight collinear starts. The list's distances and energies, per Ir, are from rougher runs with fewer k-points, on the structure relaxed from parallel spins. With the full k-points, and relaxed only where that promised a gain, the best other state lies 0.2 meV per Ir higher. The gap depends on the order: in r²SCAN and on the same k-points, another state, with opposed spins and no net moment, has a gap that is 0.12 eV wider. The list leaves out further states, from +3.3 up.", "Without a U, the gap in r²SCAN of a compound with moments on an open d shell can be several times too narrow.", "The two runs' gaps are 0.38 eV with the coupling and 0.15 eV without it. The gap with the coupling is given as it stands, so its difference from the ground state's own gap includes the change of PAW data.", "With spin–orbit coupling, Ir's spin density can point many ways within each atom, and r²SCAN has no unique form for that. The run with it takes the locally collinear form, which follows the spin's direction at each point. The gap and Ir's spin can depend strongly on that choice, and on the code. The projected form, which is the DFT code's default and takes only the spin along one axis, tends to give narrower gaps, and the multicollinear form wider ones. None is known to be the most accurate.", "The integral of the spin density's size, whatever its direction, is 1.06 μB per formula unit with the coupling and 1.09 without it."]}}